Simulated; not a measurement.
{"series": "Adsorption of the methylaluminium chlorides on bare NiSi(010), in the setting Pnma, whose b is the shortest axis, beyond DFT", "what_changes": "the number of Cl", "about": "These values are gathered from the members' own records, and the series may have further members that aren't given here. A pair of members is compared in the methods that have both. The methods disagree on it if two put it in opposite orders, each by more than any stated margin, and it's otherwise too close to tell if one is within that margin. Signs are counted likewise. A percentage is null where the mean size is within the margin. Agreement between methods doesn't show that they're right.", "quantities": [{"quantity": "adsorption energy, in eV", "methods_and_checks": ["Plane-wave PAW DFT, with one adsorbate in a periodic slab's cell. A learned potential proposed the poses, r²SCAN+rVV10 relaxed the best, and the other functionals took its lowest structure, which they relaxed again on metals and left as it was elsewhere, so another form may be lower in them. Each value is for the lowest structure found in which the adsorbate stays whole, counted from the clean slab and the free adsorbate, and is negative for binding. A member that reacted in every start, or in effect in its lowest structure, is missing. Reactions weren't searched for and no barrier was calculated, so a member with no remark on a lower product may be only metastable too. Members can also differ in their cell, as each one's coverage shows, and unlike surfaces in their slab's thickness and in how fully they're ended. The methods beyond DFT are single points on r²SCAN+rVV10's structures. The RPA takes the whole slab and PBEsol's orbitals, and rSE adds renormalised single excitations. A CCSD(T)-corrected value is RPA+rSE's on the slab, or failing that r²SCAN+rVV10's, plus CCSD(T)'s difference from it on a capped cluster."], "members": [{"member": "AlMe3", "note": "0.9 per nm²; Al bonded to the surface's Ni at 2.40 Å; counted from a metastable form of the clean slab; counted from the monomer, though its vapour can be largely dimers; the search also met a lower product of a reaction, at -2.96 eV in r²SCAN+rVV10; in r²SCAN+rVV10 its class is unchecked against measurements; its own record has a doubt; in RPA its class is unchecked against measurements", "RPA": -0.79, "r²SCAN+rVV10": -1.29, "rev-vdW-DF2": -1.02, "vdW-DF2": -0.33}, {"member": "AlMe2Cl", "note": "0.9 per nm²; Al bonded to the surface's Ni at 2.43 Å; counted from a metastable form of the clean slab; counted from the monomer, though its vapour can be largely dimers; the search also met a lower product of a reaction, at -2.53 eV in r²SCAN+rVV10; in r²SCAN+rVV10 its class is unchecked against measurements; its own record has a doubt; in RPA its class is unchecked against measurements", "RPA": -1.36, "r²SCAN+rVV10": -1.9, "rev-vdW-DF2": -1.6, "vdW-DF2": -0.64}, {"member": "AlCl3", "note": "0.9 per nm²; Cl bonded to the surface's Ni at 2.38 Å; counted from a metastable form of the clean slab; counted from the monomer, though its vapour can be largely dimers; in r²SCAN+rVV10 its class is unchecked against measurements; its own record has a doubt; in RPA its class is unchecked against measurements", "RPA": -1.82, "r²SCAN+rVV10": -2.25, "rev-vdW-DF2": -1.96, "vdW-DF2": -1.19}], "agreement": {"margin": 0.05, "all methods": {"on_each_member's_sign": {"agree": 3, "disagree": 0}, "on_each_pair's_order": {"agree": 3, "disagree": 0}}, "r²SCAN+rVV10 against RPA": {"on_each_member's_sign": {"agree": 3, "disagree": 0}, "on_each_pair's_order": {"agree": 3, "disagree": 0}, "mean_difference": -0.49, "mean_absolute_difference_as_percent_of_the_mean_size": 37.0, "mean_absolute_difference_in_changes_between_members_as_percent_of_their_mean_size": 10.7}, "rev-vdW-DF2 against RPA": {"on_each_member's_sign": {"agree": 3, "disagree": 0}, "on_each_pair's_order": {"agree": 3, "disagree": 0}, "mean_difference": -0.203, "mean_absolute_difference_as_percent_of_the_mean_size": 15.4, "mean_absolute_difference_in_changes_between_members_as_percent_of_their_mean_size": 9.7}, "vdW-DF2 against RPA": {"on_each_member's_sign": {"agree": 3, "disagree": 0}, "on_each_pair's_order": {"agree": 3, "disagree": 0}, "mean_difference": 0.603, "mean_absolute_difference_as_percent_of_the_mean_size": 45.6, "mean_absolute_difference_in_changes_between_members_as_percent_of_their_mean_size": 25.2}}}]}